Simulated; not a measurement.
{"formula": "Ba3MgPtO6", "space_group": "R-3c", "property": "effective masses", "method": {"name": "r²SCAN without spin–orbit coupling or phonons, as the bare bands' conductivity masses, averaged over each edge's carriers at 300 K", "program": "The DFT code and BoltzTraP2 26.3.1"}, "notes": ["A carrier's mass is the harmonic mean over directions.", "The distance to the next band is the least at one k-point, among the states within 0.1 eV of the edge.", "Spin–orbit coupling on its heavy atoms can change the masses markedly.", "Coordinates of k are in the reciprocal axes of the conventional cell.", "The remaining notes are on the crystal's structure and ground state.", "In our tests on compounds of Rh, Ir, Pd, Pt or Au with oxygen or a halogen, the gap in r²SCAN was typically 30 to 50% narrower than HSE06's, which may itself be too wide.", "With spin–orbit coupling a gap in r²SCAN is usually too narrow, so it needn't be nearer the real one than the gap without."], "caution": "Some of these results are doubtful; see the notes after them.", "values": {"electron_mass_mₑ": 7.1, "electron_masses_by_direction_mₑ": {"in the ab plane": 7.4, "along c": 6.5}, "electron_density_of_states_mass_mₑ": 14, "effective_density_of_conduction_states_at_300_K_per_cm3": 1.4e+21, "conduction_bottom_at": "near k = (0.33, 0, 0.13)", "distance_to_the_next_conduction_band_eV": 0.0, "hole_mass_mₑ": 3.4, "hole_masses_by_direction_mₑ": {"in the ab plane": 6.2, "along c": 1.8}, "hole_density_of_states_mass_mₑ": 7.4, "effective_density_of_valence_states_at_300_K_per_cm3": 5e+20, "valence_top_at": "zone-boundary point k = (0.5, 0.5, 0)", "distance_to_the_next_valence_band_eV": 0.0}, "structure": {"cell": {"a": 10.156, "c": 11.356}, "sites": [["Ba", "18e", 0.3633, 0, 0.25], ["Mg", "6a", 0, 0, 0.25], ["Pt", "6b", 0, 0, 0], ["O", "36f", 0.0172, 0.1619, 0.3836]], "relaxed_in": "r²SCAN", "starting_structure": "a guess, made by putting other elements into another crystal's structure, and relaxing or resizing it with learned potentials"}, "ground_state": {"method": "r²SCAN", "program": "dft", "energy_above_hull_meV_per_atom": 0, "magnetic_order": "none"}, "notes_on_the_results": {"notes": ["With spin–orbit coupling the conduction bottom is at Γ, so the electrons' masses may differ from these."], "on_the_method": {"known_error": "We have no test on bands as narrow as its electrons' and holes', whose masses depend strongly on the functional, and whose real carriers often hop as small polarons."}}, "run_times": {"this_property": ["r²SCAN single point with band energies, 6 runs (22 atoms, 32 k-points): from 8 s (bands at 28 k-points) to 54 s (bands at 320 k-points) on 16 vCPUs (AMD EPYC), summing to 2.7 min.", "r²SCAN single point with band energies (22 atoms, 32 k-points, bands at 1 k-point): 8 s on 4 vCPUs (AMD EPYC).", "BoltzTraP2, band interpolation and Boltzmann transport (22 atoms, 10 bands, 470 irreducible k-points): 18 s on 4 vCPUs (Intel Xeon).", "Together these used 45 vCPU-minutes."]}}